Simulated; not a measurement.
{"formula": "Tl3GdP2S8", "space_group": "P2_1", "property": "magnetic ordering temperature, exchange couplings and magnons", "method": {"name": "r²SCAN+rVV10 fit to collinear orders' energies, with a classical Monte Carlo", "program": "The DFT code and UppASD 6.0.2", "known_error": "Our tests had too few crystals with such spins to give its error."}, "notes": ["These values belong to the calculated collinear order, which may well not be the real one, and another order would have others.", "The couplings are from the energies of collinear orders, with the relaxed crystal held. 14 runs were made, in cells of up to 56 atoms. The k-meshes have 8 to 18 points.", "The model leaves out anisotropy, which can hold a collinear order against a small gain.", "The Curie–Weiss temperature is much rougher than an ordering temperature, and can have the wrong sign where couplings compete.", "A coupling's neighbours are the number of such pairs that an atom of its first site has, on average.", "With the same couplings, quantum spins S would have mean-field and Curie–Weiss temperatures (S + 1)/S times as large as these classical ones.", "The model leaves out the spins' dipolar energy, which matters where they order at a few kelvin.", "The values leave out spin–orbit coupling.", "The remaining notes are on the crystal's structure and ground state.", "The gap in r²SCAN+rVV10 is typically 20 to 30% too narrow, by our tests.", "r²SCAN+rVV10 can choose the wrong magnetic order, or give one to a crystal that really has none."], "caution": "Some of these results are doubtful; see the notes after them.", "structure": {"cell": {"a": 9.118, "b": 6.582, "c": 11.669, "beta": 90.98}, "sites": [["Tl", "2a", 0.0929, -0.0048, 0.143], ["Tl", "2a", 0.1368, 0.4877, 0.3671], ["Tl", "2a", 0.3532, 0.5, 0.9158], ["Gd", "2a", 0.3906, 0.0097, 0.6398], ["P", "2a", 0.1429, 0.9918, 0.8335], ["P", "2a", 0.3991, 0.9765, 0.3445], ["S", "2a", 0.0614, 0.4858, 0.0997], ["S", "2a", 0.1641, 0.2433, 0.7297], ["S", "2a", 0.1709, 0.7496, 0.7236], ["S", "2a", 0.2146, 0.9833, 0.4408], ["S", "2a", 0.311, 0.992, 0.9489], ["S", "2a", 0.3966, 0.7342, 0.2353], ["S", "2a", 0.422, 0.4367, 0.5473], ["S", "2a", 0.4135, 0.2344, 0.2481]], "relaxed_in": "r²SCAN+rVV10", "starting_structure": "a guess, made by putting other elements into another crystal's structure, and relaxing or resizing it with learned potentials"}, "values": {"curie_temperature_K": null, "mean_field_temperature_K": null, "curie_weiss_temperature_K": 0.3, "model_keeps_the_order": false, "magnon_bandwidth_meV": null, "mean_spins_with_what_they_induce_μB": {"Gd": 7.0}, "chief_couplings": [{"pair": "Gd–Gd", "distance_Å": 5.07, "neighbours": 2, "J_meV": 0.08}, {"pair": "Gd–Gd", "distance_Å": 6.58, "neighbours": 2, "J_meV": -0.03}, {"pair": "Gd–Gd", "distance_Å": 9.12, "neighbours": 2, "J_meV": -0.01}]}, "ground_state": {"method": "r²SCAN+rVV10", "program": "dft", "energy_above_hull_meV_per_atom": 0, "magnetic_order": "ferromagnetic", "kind_of_order_is_decided_in_this_method": false}, "notes_on_the_results": {"notes": ["They are fitted to E = −Σ J e·e over pairs of unit vectors, so a positive J favours parallel spins. There are 5 couplings, out to 9.2 Å, which take in those of longer bonds. Of the couplings, 2 are too small to tell from none, and taken as none. The fit misses the energies by 0.01 meV per spin, where those energies span 0.18 meV per spin.", "All of one atom's couplings add up to: Gd +0.08 meV.", "Cooled in UppASD, the model ends in a spiral or canted state, 0.03 meV per spin below this order. That gain is 41.6% of the cooled state's energy. In that state the Gd–Gd pairs at 5.07 Å that are parallel in this order have a mean cosine of +0.67, and the Gd–Gd pairs at 6.58 Å that are parallel in this order have a mean cosine of −0.10.", "In a classical Monte Carlo (UppASD) the cooled state orders at 0.10 K, against 0.52 K in mean field. Since that state isn't the collinear order that was calculated, neither of its temperatures is given as a value. In one direction its order has next to no stiffness, since its layers or chains are hardly coupled or since couplings cancel, and a lone layer or chain of such spins never quite orders. So the Monte Carlo's figure is only an estimate: the temperature at which the order spreads across the finite sample that was simulated, or across one of its layers. Whether and where the real crystal orders would depend on its anisotropy and on quantum fluctuations, which are left out.", "The remaining notes are on the crystal's structure and ground state.", "The magnetic order is undecided, since the lowest states are too close to rank with confidence."]}, "run_times": {"this_property": ["r²SCAN+rVV10 single point, 14 runs (spin-polarised): from 22 s to 63 s (both of those: 56 atoms, 8 k-points) on 16 vCPUs (Intel Xeon), summing to 9.2 min.", "UppASD, classical Heisenberg Monte Carlo temperature scan with the model's ground state (2 spins and 6 couplings per cell, supercells of some thousands of spins): 86 s on 16 vCPUs (AMD EPYC).", "Together these used 2.8 vCPU-hours."]}}